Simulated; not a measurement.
{"material": "amorphous Si₅₅Y₂₃Sr₂₂ oxynitride with 35% N", "family": "silicate, aluminate and oxynitride glasses", "design": {"Al": 0, "Mg": 0, "Sr": 22, "La": 0, "Y": 23, "Sc": 0, "Ta": 0, "Ti": 0, "nitrogen": 35}, "nominal_atomic_percent": {"Si": 22.75, "Y": 9.52, "Sr": 9.1, "O": 38.11, "N": 20.52}, "method": "One small cell of this glass, which a learned potential quenched from the melt. r²SCAN in the DFT code relaxed the atoms without spin, in a cell whose volume the potential had set, and HSE06 was run on the result. A gap lies between a cell's highest filled and lowest empty levels at Γ, so tail and defect states count. The formation energy is from the elements' crystals and O₂ and N₂ molecules, with no correction. The quench is many orders of magnitude faster than any real melt's, and the glass has no hydrogen or pores, so a deposited film may be denser or lighter. This composition may crystallise, unmix or lose nitrogen when it is really melted.", "check_against_measurements": "None of these values has been checked against measurements.", "atoms_in_the_cell": {"N": 16, "O": 31, "Si": 18, "Sr": 7, "Y": 8}, "shows_crystalline_order": false, "formation_energy_ev_per_atom": -2.568, "r2scan_gap_ev": 3.115, "hse06_gap_ev": 3.995, "relaxation": {"converged": true, "steps": 8, "energy_change_ev": -0.136, "largest_force_left_ev_per_angstrom": 0.054}, "structure_from_the_learned_potential": {"cubic_cell_side_angstrom": 10.376, "positions_angstrom": {"N": [[1.738, 1.572, 5.102], [4.029, 5.861, 2.373], [0.996, 6.934, 6.281], [8.314, 9.173, 2.391], [10.25, 0.76, 3.102], [9.356, 3.939, 2.214], [8.673, 0.709, 0.777], [2.771, 3.744, 9.39], [0.52, 5.281, 4.171], [7.057, 1.311, 3.118], [5.449, 2.178, 5.451], [1.557, 2.963, 2.621], [2.12, 1.484, 7.726], [6.501, 7.068, 1.884], [1.598, 4.145, 6.724], [0.636, 9.326, 1.1]], "O": [[1.556, 8.419, 8.592], [4.601, 7.028, 10.341], [3.305, 9.263, 0.834], [3.101, 5.668, 5.009], [3.24, 8.617, 6.647], [8.955, 7.746, 5.146], [4.933, 7.499, 4.318], [5.487, 4.685, 0.401], [7.003, 2.105, 7.895], [6.349, 7.559, 8.052], [7.663, 0.466, 5.921], [4.632, 2.486, 2.719], [5.573, 4.906, 4.471], [9.148, 3.276, 9.664], [1.231, 5.228, 1.459], [6.031, 10.123, 1.132], [7.657, 3.555, 5.311], [9.977, 2.264, 6.65], [0.651, 5.498, 9.036], [5.402, 0.044, 7.121], [2.934, 6.183, 8.013], [4.284, 1.5, 9.604], [2.437, 0.417, 2.651], [7.999, 8.165, 10.147], [1.83, 1.188, 0.072], [5.945, 4.479, 7.054], [7.826, 5.72, 9.126], [9.219, 6.843, 1.736], [4.821, 0.036, 4.079], [8.969, 5.575, 6.51], [9.037, 7.876, 7.798]], "Si": [[6.424, 1.227, 6.67], [7.934, 7.794, 1.423], [9.694, 10.106, 1.83], [2.18, 7.628, 7.349], [2.828, 2.027, 9.174], [4.373, 5.998, 4.038], [1.256, 2.398, 6.53], [7.399, 0.226, 1.876], [1.417, 1.489, 3.457], [1.542, 5.406, 5.486], [5.266, 6.135, 1.209], [5.48, 1.541, 3.724], [0.565, 4.381, 2.753], [1.913, 4.773, 8.326], [6.049, 3.801, 5.595], [2.067, 10.246, 1.141], [9.629, 7.024, 6.442], [7.793, 7.304, 8.754]], "Sr": [[6.622, 8.597, 5.729], [0.342, 7.818, 3.528], [2.071, 7.165, 0.206], [4.941, 9.43, 9.338], [6.503, 2.35, 10.318], [8.162, 5.499, 3.831], [10.302, 10.115, 8.761]], "Y": [[4.796, 8.832, 2.504], [8.536, 3.776, 7.591], [9.52, 5.249, 0.239], [5.158, 5.636, 8.665], [3.47, 0.345, 6.045], [10.17, 2.331, 0.949], [8.792, 1.755, 4.595], [3.365, 3.792, 1.504]]}}, "structure_relaxed_by_dft": {"cubic_cell_side_angstrom": 10.376, "positions_angstrom": {"N": [[1.758, 1.583, 5.086], [4.034, 5.907, 2.351], [0.997, 6.898, 6.292], [8.306, 9.185, 2.419], [10.252, 0.822, 3.051], [9.363, 3.944, 2.187], [8.658, 0.7, 0.768], [2.706, 3.713, 9.45], [0.487, 5.218, 4.202], [7.052, 1.363, 3.08], [5.448, 2.181, 5.426], [1.551, 2.967, 2.589], [2.154, 1.471, 7.716], [6.492, 7.092, 1.888], [1.624, 4.132, 6.745], [0.624, 9.303, 1.12]], "O": [[1.547, 8.391, 8.605], [4.628, 7.048, 10.318], [3.296, 9.239, 0.841], [3.078, 5.68, 4.971], [3.225, 8.59, 6.635], [9.009, 7.758, 5.142], [4.924, 7.509, 4.333], [5.506, 4.708, 0.38], [6.978, 2.118, 7.888], [6.38, 7.639, 8.067], [7.653, 0.504, 5.891], [4.609, 2.471, 2.713], [5.562, 4.908, 4.44], [9.07, 3.313, 9.685], [1.204, 5.293, 1.503], [6.028, 10.093, 1.137], [7.643, 3.57, 5.303], [9.995, 2.3, 6.618], [0.651, 5.497, 9.051], [5.407, 0.053, 7.107], [2.946, 6.177, 8.043], [4.307, 1.512, 9.621], [2.436, 0.388, 2.664], [8.091, 8.121, 10.167], [1.837, 1.133, 0.058], [5.885, 4.484, 7.022], [7.778, 5.731, 9.108], [9.186, 6.819, 1.827], [4.854, 0.02, 4.063], [8.925, 5.579, 6.505], [9.057, 7.864, 7.792]], "Si": [[6.415, 1.247, 6.652], [7.946, 7.798, 1.463], [9.692, 10.114, 1.846], [2.176, 7.603, 7.356], [2.839, 2.009, 9.18], [4.369, 6.013, 4.03], [1.278, 2.386, 6.525], [7.385, 0.23, 1.88], [1.437, 1.497, 3.443], [1.533, 5.368, 5.496], [5.28, 6.154, 1.188], [5.474, 1.544, 3.72], [0.556, 4.375, 2.749], [1.913, 4.759, 8.35], [6.034, 3.807, 5.569], [2.059, 10.228, 1.15], [9.627, 6.998, 6.437], [7.813, 7.313, 8.757]], "Sr": [[6.657, 8.636, 5.7], [0.392, 7.745, 3.515], [2.116, 7.115, 0.207], [4.923, 9.464, 9.326], [6.547, 2.411, 10.35], [8.178, 5.49, 3.855], [10.25, 9.998, 8.905]], "Y": [[4.785, 8.814, 2.49], [8.547, 3.761, 7.585], [9.505, 5.268, 0.262], [5.214, 5.677, 8.641], [3.461, 0.325, 6.026], [10.166, 2.339, 0.923], [8.803, 1.8, 4.554], [3.352, 3.787, 1.518]]}}, "run_times": ["a learned potential's quench at 7 K/ps in LAMMPS, 4 melts to a run, 4 runs (399 to 401 atoms): 4,186 to 4,285 s each on 4 vCPUs (AMD EPYC).", "a learned potential's quench of 6 small cells in LAMMPS (80 atoms): 208 s on 4 vCPUs (AMD EPYC).", "r²SCAN relaxation, 6 runs (77 to 82 atoms): 27 to 45 s each on 16 vCPUs (AMD EPYC, Intel Xeon).", "r²SCAN single point, 6 runs (77 to 82 atoms): 6 to 14 s each on 16 vCPUs (AMD EPYC, Intel Xeon).", "HSE06 single point, 6 runs (77 to 82 atoms): 18 to 24 s each on 16 vCPUs (AMD EPYC, Intel Xeon)."]}